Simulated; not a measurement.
{"formula": "TaRuSe4", "space_group": "Pmn2_1", "property": "magnetic ground state among collinear orders", "method": {"name": "r²SCAN+rVV10", "program": "dft", "known_error": "On metals with no moment on V to Ni or in an f shell in our tests, it told rightly whether a magnet has a net moment or is an antiferromagnet in 4 of 7, gave moments to 7 of 18 that have no magnetic order, and made weak magnets' moments several times too large. Its competing phases and elements may have used any of our builds. Put on one zero, their energies agreed within 0.13 meV per atom in nine of ten, but about one magnetic run in fifty ended in another state."}, "notes": ["The moments are spins alone, and a site's is that within a sphere whose radius is about 0.4 of its atom's shortest bond.", "A label such as Ru1 counts that element's sites, in the structure's order.", "The values with spin–orbit coupling rest on a further run, with no atom moved and the spins started along c. All the others leave it out.", "The polarisation is averaged over about 0.1 eV.", "The magnetic orders were compared without spin–orbit coupling, which is strong on Ru, and can change which is lowest.", "r²SCAN+rVV10 can give a metal moments that are too large, or that the real one lacks, and can choose the wrong order."], "caution": "Some of these results are doubtful; see the notes after them.", "values": {"magnetic_order": "ferrimagnetic", "kind_of_order_is_decided_in_this_method": false, "net_moment_μB_per_formula_unit": 0.01, "magnetisation_T": 0.001, "site_moments_μB": {"Ru1": -0.56, "Ru2": 0.56, "Se1": -0.05, "Se6": 0.04, "Se7": 0.05, "Se8": -0.04}, "spin_polarisation_at_fermi_level_percent": 6, "with_spin_orbit": {"sizes_of_spin_moments_μB": {"Ru": 0.56}}, "without_it_on_the_same_k_points": {"sizes_of_spin_moments_μB": {"Ru": 0.56}}, "list_of_orders": [{"order": "the ground state's order (spins opposed in none of the Ru1–Ru1 pairs at 3.46 Å, all of the Ru1–Ru2 pairs at 3.83 Å, none of the Ru1–Ru1 pairs at 6.61 Å and all of the Ru1–Ru2 pairs at 8.61 Å)", "energy_meV_per_magnetic_atom": -5.5}, {"order": "spins opposed in none of the Ru1–Ru1 pairs at 3.46 Å, all of the Ru1–Ru2 pairs at 3.83 Å, none of the Ru1–Ru1 pairs at 6.61 Å and none of the Ru1–Ru2 pairs at 8.61 Å", "energy_meV_per_magnetic_atom": -5.2}, {"order": "spins opposed in none of the Ru1–Ru1 pairs at 3.46 Å, all of the Ru1–Ru2 pairs at 3.83 Å, all of the Ru1–Ru1 pairs at 6.61 Å and none of the Ru1–Ru2 pairs at 8.61 Å", "energy_meV_per_magnetic_atom": -5.0}, {"order": "parallel spins", "energy_meV_per_magnetic_atom": 0}, {"order": "spins opposed in all of the Ru1–Ru1 pairs at 3.46 Å, half of the Ru1–Ru2 pairs at 3.83 Å, half of the Ru1–Ru1 pairs at 6.61 Å and half of the Ru1–Ru2 pairs at 8.61 Å (0.4 μB on Ru)", "energy_meV_per_magnetic_atom": 45}]}, "structure": {"cell": {"a": 3.462, "b": 11.839, "c": 12.611}, "sites": [["Ru", "2a", 0, 0.0384, 0], ["Ru", "2a", 0, 0.2494, 0.4892], ["Ta", "2a", 0, 0.5517, 0.9972], ["Ta", "2a", 0, 0.7623, 0.4937], ["Se", "2a", 0, 0.0637, 0.3899], ["Se", "2a", 0, 0.184, 0.8546], ["Se", "2a", 0, 0.3504, 0.1074], ["Se", "2a", 0, 0.3939, 0.6361], ["Se", "2a", 0, 0.5609, 0.3848], ["Se", "2a", 0, 0.6951, 0.8541], ["Se", "2a", 0, 0.8529, 0.0991], ["Se", "2a", 0, 0.9072, 0.6354]], "relaxed_in": "r²SCAN+rVV10", "starting_structure": "a guess, made by putting other elements into another crystal's structure, and relaxing or resizing it with learned potentials"}, "ground_state": {"method": "r²SCAN+rVV10", "program": "dft", "energy_above_hull_meV_per_atom": 27}, "notes_on_the_results": {"notes": ["By their coarse meshes of k-points, the list's energies can be several meV off.", "The magnetic order is undecided, since the lowest states are too close to rank with confidence. One of them has a net moment of 0.4 μB per formula unit, and the values are for another. Its opposed Ru moments are equal, as in an antiferromagnet, and it counts as ferrimagnetic only because no symmetry relates their sites. Spins are parallel out to 3.46 Å, and opposed in all of the Ru1–Ru2 pairs at 3.82 Å.", "This is the lowest state found from 15 collinear starts. The list's distances and energies, per Ru, are from rougher runs with fewer k-points, on the structure relaxed from parallel spins. With the two compared states relaxed and with the full k-points, this state lies 7.9 meV per Ru below parallel spins. The list leaves out further states, from −4.9 up.", "Spin–orbit coupling takes the ground state's density of states at the Fermi level from 0.23 to 0.15 per eV per atom."]}}